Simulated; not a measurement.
{"property": "nucleation of a metal on a surface: a small cluster, flat against heaped", "metal": "W", "atoms": 2, "substrate": "β-Si₃N₄(10-10) with 4.5 NH₂ and 4.5 NH per nm²", "series": ["W clusters on β-Si₃N₄(10-10) with 4.5 NH₂ and 4.5 NH per nm², by the number of atoms", "Clusters of 2 atoms on β-Si₃N₄(10-10) with 4.5 NH₂ and 4.5 NH per nm², by the metal", "Clusters of 2 W atoms, by the substrate"], "slab": "The slab was cut from the bulk crystal, with six planes of Si. Its lowest layers are held at the bulk's places, and their cut bonds are capped with H. Its top was annealed with the learned potential PET-MAD-S 1.6, and r²SCAN+rVV10 then chose among several forms. Its cell has 120 atoms.", "method": "Plane-wave PAW DFT, with a dipole correction, a 2×2 k-mesh and 0.03 eV of Gaussian smearing, from which the energies are extrapolated to none. r²SCAN+rVV10 (cutoff 510 eV) chose the structures. PBEsol (510 eV) and rev-vdW-DF2 (510 eV) relaxed those again wherever they give a value, with no wider search. All are on r²SCAN+rVV10's lattice. HSE06+D3(BJ) (510 eV) gives single points on r²SCAN+rVV10's structures. In the DFT code each final energy had a search for lower electronic states with collinear spins, which doesn't try every magnetic order. There is no spin–orbit, zero-point or thermal term, and no vibrations were calculated. The free atom is in each method's lowest state, which needn't be the real atom's.", "search": "The learned potentials PET-MAD-S v1.6.0 and PET-OMat-S v1.0.0 (with D3) and a third one relaxed 350 random, grown and altered starts, and any that split or came within 4.3 Å of its periodic image was dropped. r²SCAN+rVV10 at 450 eV on a 1×1 k-mesh shifted off Γ began to relax 16 of their low structures, and went on with 8, of which 4 had the full settings. A potential also chose some of the relaxations' steps, but every structure here ends on DFT's own forces (at most 0.06 eV/Å, or 0.08 in the other relaxed methods).", "definitions": "A cluster is heaped if an atom sits on top of others, or stands over 1.2 Å above one and clearly further from the slab, so an upright one counts. Any other is called flat, and can be tilted, puckered or even three-dimensional. Either may be a saddle. One under which a bond of the slab has parted counts apart, as reacted. Reactions, alloying and defects weren't searched for. But for their difference, the energies are of the lower of flat and heaped, and a positive binding is a gain.", "known_errors": "This method missed our own marks against measurements. In r²SCAN+rVV10, dimers' binding on metals had a median error of 47% (0.09 eV; always guessing the measured median gives 34%), too strong in 6 of 14, with the right sign in 10 of 11 changes over 0.1 eV. Lone atoms' binding, nearly all on metals, had a median error of 26% (0.53 eV; always guessing the measured median gives 15%), too strong in 21 of 26, with the right sign in 48 of 62 changes over 0.1 eV. Whether the flat cluster of six is the lower gave the observed wetting in 50 of 59 pairs, and wrongly said 'wets' in 9 and 'does not wet' in 0, while guessing that metals alone are wetted gets 50. No nitride, silica or passivated face was among these. A search of twice the effort from another seed, on 25 random pairs of this sort, ended over 0.1 eV lower for 8 of 129 structures and as much higher for 1 (by at most 1.2 eV, or 11% of that one's binding against free atoms). It found 6 forms that the first hadn't, and missed 3. With a denser mesh (and a metal one layer thicker) or a wider sheet, the binding per atom of 12 clusters of four against free atoms moved by at most 0.09 eV (2%). Heaped less flat moved by at most 0.11 eV (10% of its mean size), but for one case whose new search missed the lowest heap, by 2.0 eV.", "doubts": ["Some of these results are doubtful; see the notes after them."], "note": "Its heaped form reaches 0.9 Å deeper than the flat one, into the surface or a hollow of it, and so isn't a mound on top.", "energies_eV": {"heaped less flat, for the whole cluster (positive if flat is lower)": {"r²SCAN+rVV10": -0.24, "PBEsol": -0.36, "rev-vdW-DF2": -0.36, "HSE06+D3(BJ)": -0.3}, "binding per atom, against lone adatoms": {"r²SCAN+rVV10": 1.98, "PBEsol": 2.81, "rev-vdW-DF2": 2.54, "HSE06+D3(BJ)": 1.88}, "binding of the last atom, against a lone adatom": {"r²SCAN+rVV10": 3.95, "PBEsol": 5.62, "rev-vdW-DF2": 5.08, "HSE06+D3(BJ)": 3.75}, "energy per atom over the bulk metal": {"r²SCAN+rVV10": 5.32, "PBEsol": 5.25, "rev-vdW-DF2": 4.98}, "binding per atom, against free atoms": {"r²SCAN+rVV10": 3.03, "PBEsol": 3.89, "rev-vdW-DF2": 3.76, "HSE06+D3(BJ)": 3.09}}, "agreement_on_the_sign": {"heaped less flat, for the whole cluster (positive if flat is lower)": "all 4 methods agree", "binding per atom, against lone adatoms": "all 4 methods agree"}, "structures_in_r²SCAN+rVV10": {"surface_cell_ang": [[11.56, 0.0], [-1.57, 11.45]], "flat": {"shape": "a line", "raised_atoms": 0, "distances_between_neighbours_ang": [2.14], "each_atom's_nearest_in_the_slab_ang": ["N 2.33, N 2.33, H 2.56", "H 2.60"], "heights_over_the_clean_slab's_highest_atom_but_H_ang": [0.52, 1.32], "largest_move_of_a_slab_atom_but_H_ang": 0.34, "bader_charge_e": 0.04, "atoms'_Hirshfeld_moments_muB": [-2.0, 2.2], "moment_of_the_cell_muB": 0.0, "highest_filled_and_lowest_empty_level_on_the_mesh_from_the_vacuum_eV": [-3.34, -1.65], "binding_within_the_cluster_lifted_off_and_frozen_eV": 3.78, "binding_of_that_frozen_cluster_to_the_slab_eV": 2.05, "distance_to_its_periodic_image_ang": 10.4, "atoms_from_its_middle_ang": ["W -0.65 -0.75 -0.40", "W 0.65 0.75 0.40"], "nearest_slab_atoms_ang": ["N -2.89 -1.13 -0.90", "N -0.71 -3.03 -0.89", "H 0.56 0.61 -2.19", "N -1.17 -1.35 -3.06", "H -1.59 -3.42 -0.56", "H -3.16 -2.06 -0.57", "H -3.65 -0.51 -0.58", "H 0.01 -3.69 -0.58", "H 1.60 3.57 -0.61", "Si -0.62 -2.94 -2.66", "Si -2.83 -1.01 -2.66", "H 3.32 2.09 -0.60"]}, "heaped": {"shape": "a line", "raised_atoms": 1, "distances_between_neighbours_ang": [2.12], "each_atom's_nearest_in_the_slab_ang": ["N 2.37, N 2.42, N 2.43, H 2.64, H 2.67", "H 2.58"], "heights_over_the_clean_slab's_highest_atom_but_H_ang": [-0.38, 1.46], "largest_move_of_a_slab_atom_but_H_ang": 0.76, "bader_charge_e": 0.04, "atoms'_Hirshfeld_moments_muB": [-1.5, 1.9], "moment_of_the_cell_muB": 0.0, "highest_filled_and_lowest_empty_level_on_the_mesh_from_the_vacuum_eV": [-2.99, -1.52], "binding_within_the_cluster_lifted_off_and_frozen_eV": 3.79, "binding_of_that_frozen_cluster_to_the_slab_eV": 2.28, "distance_to_its_periodic_image_ang": 11.0, "atoms_from_its_middle_ang": ["W -0.32 -0.41 -0.92", "W 0.32 0.41 0.92"], "nearest_slab_atoms_ang": ["N -1.86 -2.19 -0.63", "N -0.93 1.06 -2.74", "N 1.23 -0.82 -2.74", "H 1.85 2.11 -0.28", "H -1.59 1.56 -2.14", "H 1.83 -1.41 -2.15", "H -1.44 -2.98 -0.15", "H -2.70 -1.89 -0.14", "Si -2.16 -2.52 -2.32", "N -2.82 -1.03 -2.89", "N -0.58 -2.98 -2.89", "Si -1.86 0.04 -3.83", "Si 0.35 -1.89 -3.82"]}}, "states_in_HSE06+D3(BJ)": {"flat": {"moment_of_the_cell_muB": 0.0, "highest_filled_and_lowest_empty_level_on_the_mesh_from_the_vacuum_eV": [-3.69, -1.51]}, "heaped": {"moment_of_the_cell_muB": 0.0, "highest_filled_and_lowest_empty_level_on_the_mesh_from_the_vacuum_eV": [-3.31, -1.4]}, "clean slab": {"band_edges_from_the_vacuum_on_a_2x2_mesh_through_Gamma_eV": [-5.44, -0.76]}, "D3's_part_of_heaped_less_flat_which_can_jump_with_coordination_eV": -0.18}, "lone_adatom": {"binding_against_the_free_atom_eV": {"r²SCAN+rVV10": 1.06, "PBEsol": 1.08, "rev-vdW-DF2": 1.22, "HSE06+D3(BJ)": 1.21}, "in_r²SCAN+rVV10": {"each_atom's_nearest_in_the_slab_ang": ["N 2.36, N 2.37, H 2.66, H 2.67"], "heights_over_the_clean_slab's_highest_atom_but_H_ang": [-0.38], "largest_move_of_a_slab_atom_but_H_ang": 0.37, "bader_charge_e": 0.02, "atoms'_Hirshfeld_moments_muB": [5.1], "moment_of_the_cell_muB": 6.0, "highest_filled_and_lowest_empty_level_on_the_mesh_from_the_vacuum_eV": [-2.84, -1.8]}}, "free_atom's_unpaired_electrons": {"r²SCAN+rVV10": 6.0, "PBEsol": 6.0, "rev-vdW-DF2": 6.0, "HSE06+D3(BJ)": 6.0}, "bulk_metal_cohesive_energy_eV": {"r²SCAN+rVV10": 8.35, "PBEsol": 9.14, "rev-vdW-DF2": 8.73}, "clean_slab_in_r²SCAN+rVV10": {"band_edges_from_the_vacuum_on_a_2x2_mesh_through_Gamma_eV": [-4.8, -0.71]}, "notes_on_the_results": {"doubts": ["Under the lone adatom, a slab atom over 4.5 Å away moved by 1.4 Å, so its energy may include a change of the surface itself.", "Under the flat cluster, a slab atom over 4.5 Å away moved by 1.4 Å, so its energy may include a change of the surface itself.", "Under the heaped cluster, a slab atom over 4.5 Å away moved by 1.3 Å, so its energy may include a change of the surface itself.", "With 1 W a reacted structure lies lower in r²SCAN+rVV10, so the intact ones that the energies use are only metastable."]}, "run_times": ["relaxations with a learned potential, and not DFT, 6 runs (121 to 122 atoms): 1 to 18 s each on one shared H100.", "search for a cluster's structures on the learned potential PET-MAD-S v1.6.0, 2 runs (121 to 122 atoms): 795 to 887 s each on 8 vCPUs (AMD EPYC, Intel Xeon).", "search for a cluster's structures on the learned potential PET-OMat-S v1.0.0, 2 runs (121 to 122 atoms): 629 to 1,149 s each on 8 vCPUs (AMD EPYC).", "r²SCAN+rVV10 points of a first look at a cluster, in the DFT code, 11 runs (121 to 122 atoms): 132 to 1,071 s each on 8 vCPUs (AMD EPYC, AMD EPYC 9755, Intel Xeon).", "r²SCAN+rVV10 points of a first look at a cluster (first steps chosen on PET-MAD-S v1.6.0, corrected to them), in the DFT code, 8 runs (121 to 122 atoms): 221 to 375 s each on 8 vCPUs (AMD EPYC, AMD EPYC 9755, Intel Xeon).", "r²SCAN+rVV10 points of a first look at a cluster (first steps chosen on PET-OMat-S v1.0.0, corrected to them), in the DFT code, 8 runs (121 to 122 atoms): 222 to 1,277 s each on 8 vCPUs (AMD EPYC, AMD EPYC 9755, Intel Xeon).", "r²SCAN+rVV10 points that relax a cluster, in the DFT code, 8 runs (121 to 122 atoms): 191 to 860 s each on 8 vCPUs (AMD EPYC 9755, Intel Xeon).", "r²SCAN+rVV10 points that relax a cluster (first steps chosen on PET-OMat-S v1.0.0, corrected to them), in the DFT code, 4 runs (121 to 122 atoms): 230 to 452 s each on 8 vCPUs (AMD EPYC, AMD EPYC 9755, Intel Xeon).", "r²SCAN+rVV10 points that relax a cluster, with the search for lower states, in the DFT code, 3 runs (122 atoms): 345 to 603 s each on 16 vCPUs (AMD EPYC, AMD EPYC 9755, Intel Xeon).", "r²SCAN+rVV10 points that relax a cluster, with the search for lower states (first steps chosen on PET-OMat-S v1.0.0, corrected to them), in the DFT code, 2 runs (121 to 122 atoms): 285 to 599 s each on 16 vCPUs (AMD EPYC, AMD EPYC 9755).", "PBEsol points that relax a cluster, with the search for lower states, in the DFT code (122 atoms): 487 s on 16 vCPUs (AMD EPYC).", "rev-vdW-DF2 points that relax a cluster, with the search for lower states, in the DFT code (122 atoms): 604 s on 16 vCPUs (Intel Xeon).", "HSE06+D3(BJ) single point of a cluster on its slab, with the search for lower states, in the DFT code, 3 runs (121 to 122 atoms): 846 to 2,298 s each on 32 vCPUs (AMD EPYC, Intel Xeon).", "r²SCAN+rVV10 single points of a cluster lifted off its slab, with the search for lower states, in the DFT code, 2 runs (2 atoms): 112 to 286 s each on 8 vCPUs (AMD EPYC, Intel Xeon).", "PBEsol points that relax a cluster, with the search for lower states (first steps chosen on PET-OMat-S v1.0.0, corrected to them), in the DFT code, 2 runs (121 to 122 atoms): 278 to 1,573 s each on 16 vCPUs (AMD EPYC, Intel Xeon).", "rev-vdW-DF2 points that relax a cluster, with the search for lower states (first steps chosen on PET-OMat-S v1.0.0, corrected to them), in the DFT code, 2 runs (121 to 122 atoms): 300 to 371 s each on 16 vCPUs (AMD EPYC, Intel Xeon 6975P-C).", "r²SCAN+rVV10 relaxation of a clean slab (120 atoms): 208 s on 16 vCPUs (Intel Xeon).", "test of whether clusters break a slab's bonds, on the learned potential PET-MAD-S v1.6.0 (124 atoms): 338 s on 4 vCPUs (Intel Xeon).", "test of whether clusters break a slab's bonds, on the learned potential PET-OMat-S v1.0.0 (124 atoms): 267 s on 4 vCPUs (Intel Xeon).", "drawing of a cluster's random starts, 14 runs (121 to 126 atoms): 2 to 4 s each on 4 vCPUs (AMD EPYC).", "r²SCAN+rVV10 points that relax a cluster (first steps chosen on PET-MAD-S v1.6.0, corrected to them), in the DFT code (121 atoms): 258 s on 8 vCPUs (AMD EPYC 9755).", "r²SCAN+rVV10 points that relax a cluster, with the search for lower states (first steps chosen on PET-MAD-S v1.6.0, corrected to them), in the DFT code (121 atoms): 1,027 s on 16 vCPUs (Intel Xeon).", "PBEsol relaxation of a clean slab, 2 runs (120 atoms): 81 to 234 s each on 16 vCPUs (Intel Xeon).", "rev-vdW-DF2 relaxation of a clean slab, 2 runs (120 atoms): 147 to 148 s each on 16 vCPUs (AMD EPYC, Intel Xeon).", "r²SCAN+rVV10 single point of a clean slab, with the search for lower states, in the DFT code (120 atoms): 169 s on 16 vCPUs (Intel Xeon).", "r²SCAN+rVV10 states of a free atom in the DFT code (1 atoms): 32 s on 8 vCPUs (AMD EPYC).", "r²SCAN+rVV10 relaxation of a bulk metal in the DFT code (1 atoms): 8 s on 8 vCPUs (AMD EPYC).", "r²SCAN+rVV10 single point of a clean slab, for its band edges, in the DFT code (120 atoms): 8 s on one H200.", "PBEsol single point of a clean slab, with the search for lower states, in the DFT code (120 atoms): 57 s on 16 vCPUs (AMD EPYC).", "PBEsol states of a free atom in the DFT code (1 atoms): 14 s on 8 vCPUs (AMD EPYC).", "PBEsol relaxation of a bulk metal in the DFT code (1 atoms): 8 s on 8 vCPUs (AMD EPYC).", "rev-vdW-DF2 single point of a clean slab, with the search for lower states, in the DFT code (120 atoms): 72 s on 16 vCPUs (AMD EPYC).", "rev-vdW-DF2 states of a free atom in the DFT code (1 atoms): 27 s on 8 vCPUs (AMD EPYC).", "rev-vdW-DF2 relaxation of a bulk metal in the DFT code (1 atoms): 9 s on 8 vCPUs (AMD EPYC).", "HSE06+D3(BJ) single point of a clean slab, with the search for lower states, in the DFT code (120 atoms): 41 s on one H200.", "HSE06+D3(BJ) states of a free atom in the DFT code (1 atoms): 36 s on 8 vCPUs (AMD EPYC).", "HSE06+D3(BJ) single point of a clean slab, for its band edges, in the DFT code (120 atoms): 10 s on one H200."]}